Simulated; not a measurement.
{"material": "Fm-3m NdTe(100) on P-3m1 Mg₃Nb₆O₁₁(01-12)", "family": "metals on semiconductors and insulators", "design": {"substrate": "Mg3Nb6O11", "film": "NdTe", "fit": 1}, "method": "One abrupt interface between two stoichiometric slabs in vacuum, at 0 K, with the film strained to the substrate. Indices are on the axes of each space group's standard setting. Each crystal was relaxed beforehand in r²SCAN+rVV10 in VASP. The learned potential PET-MAD ranked its faces and endings, and with D3 chose the arrangement, and but for magnetic metals and some other magnets set the film's thinning and inner displacements and each slab's far face, which DFT holds as they are. r²SCAN+rVV10 in our DFT code (PAW, 480 eV, dipole correction) relaxed up to 6 Å on each side of the interface, and the same atoms of each slab alone, for up to three pairs of endings. The values are those of the pair with the highest work of separation less the cost of its two cuts, which is the potential's less what the bare slabs gain in DFT. Band edges are those of the unstrained bulk crystals in HSE06, plus any spin–orbit shift from r²SCAN in VASP, lined up by the atoms' potentials in each slab's middle, and followed to the interface along any field there.", "check_against_measurements": {"summary": "The barriers were compared with published measurements on 249 pairs, whatever face was measured and with a pair's two barriers related by its measured gap, and were 0.45 eV off for electrons and 0.53 for holes (root mean square), with the largest misses on wide gaps. Their differences between two substrates under one metal beat predicting none, though for electrons only narrowly without the gaps of over 5 eV, but those between two metals on one substrate didn't: they were 0.44 eV off against 0.38, though 70% of those measured at 0.2 eV or more had the right sign. The works were compared with those of 62 pairs, mostly from liquid drops on ceramics or glass and then raised by 28% (the median by which the solid metals' calculated surface energies exceed their liquids' measured surface tensions), and were 0.76 J/m² too high on average, most of all on nitrides, SiC and diamond, and their differences were worse than predicting none (1.04 against 0.54 J/m²). The dipole is unchecked. Where two metals' barriers were calculated to differ by 0.65 eV or more, the measured difference was typically a third of that, so a ranking of metals is the calculation's, and may not hold in real contacts. The 25 electron barriers that were calculated at 0.6 eV or less, with 1.5 eV or more for holes, were 0.5 eV too low on average. About a fifth of the library was added after this comparison: most of its magnets, ordered alloys and semimetals, every crystal of over 24 atoms, and those with Pr, Nd or a noble gas. Eleven electron barriers with those metals, seven of them Cr's, were then 0.77 eV off, or 0.43 without Cr on BN, which was 2.2 eV too low. Three more were stopped unfinished.", "properties": {"electron barrier": {"bar": "missed, with an error in a change of substrate of 0.63 eV, against a bar of 0.40 and 1.31 for predicting no change", "least_change_taken_as_resolved": "0.65 eV"}, "hole barrier": {"bar": "missed, with an error in a change of substrate of 0.80 eV, against a bar of 0.40 and 1.71 for predicting no change", "least_change_taken_as_resolved": "0.8 eV"}}, "failed": {"a barrier's change between two metals on one substrate": "an error of 0.44 eV, against a bar of 0.40 and 0.38 for predicting no change", "work of separation": "an error in a change of 1.04 J/m², against a bar of 0.45 and 0.54 for predicting no change"}}, "known_limit": "Against measurements of liquid metals on crystals with a gap, this method's works of separation did worse than predicting no change. They are those of ideal, clean faces, and can be many times the measured ones, above all on diamond, SiC and nitrides.", "warnings": ["The 4f electrons of Nd are held in the core, as for a trivalent atom, by pslibrary's PAW files with an added f projector that was set by agreement with VASP.", "Nothing tests how far the two crystals would react in time, or whether this interface could be grown. Other faces, endings or oxygen contents can give very different values."], "caution": "Some of these results are doubtful; see the notes after them.", "substrate": {"formula": "Mg3Nb6O11", "space_group": "P-3m1", "lattice_lengths_A": [6.031, 6.031, 7.445], "face": "(01-12)", "cells_in_the_ending": 1, "outer_planes_before_relaxing": "O, NbO₂ at 0.5 Å, MgNb₂O₂ at 1.0 Å, MgO at 1.5 Å (the cut goes through a plane of O₂, and leaves it partly filled, with O)", "on_the_relaxed_bare_face": "each element's outermost atom lies at a depth of 0.0 Å for O, 0.9 Å for Nb and 1.4 Å for Mg", "hse06_gap_eV": 1.18, "r2scan_rvv10_gap_without_spin_orbit_coupling_eV": 0.48, "spin_orbit_coupling_included": true, "bare_ionisation_energy_eV": 3.84, "bare_electron_affinity_eV": 2.66}, "film": {"formula": "NdTe", "space_group": "Fm-3m", "lattice_lengths_A": [6.339, 6.339, 6.339], "face": "(100)", "cells_in_the_ending": 1, "outer_planes_before_relaxing": "NdTe, NdTe at 3.2 Å", "on_the_relaxed_bare_face": "each element's outermost atom lies at a depth of 0.0 Å for Te and 0.7 Å for Nd", "note": "The lattice lengths are the unstrained crystal's, and the bare levels the strained film's.", "bare_work_function_eV": 3.33}, "fit": "4 cells of NdTe(100) on 1 of Mg₃Nb₆O₁₁(01-12), with [001] along [2-1-10], in 77.4 Å² and 192 atoms; the film is strained by +1.2% and −4.9% in the plane and +0.6% along its normal", "values": {"electron_barrier_eV": 0.4, "hole_barrier_eV": 0.78, "work_of_separation_J_per_m2": 1.18, "shortest_distance_across_A": 2.24, "interface_dipole_eV": 0.27}, "standard_errors": {"electron_barrier_eV": 0.2, "hole_barrier_eV": 0.2, "interface_dipole_eV": 0.2}, "definitions": {"electron_barrier_eV": "The substrate's conduction edge less the Fermi level.", "hole_barrier_eV": "The Fermi level less the substrate's valence edge.", "work_of_separation_J_per_m2": "The energy to part the interface into two relaxed slabs, with the film still strained.", "shortest_distance_across_A": "The shortest distance between an atom of the substrate and one of the film.", "interface_dipole_eV": "How far joining raises the film's levels against the substrate's, from where a common vacuum level puts them.", "standard_errors": "Rough allowances for tied endings, a field in a slab, charge in r²SCAN's bands or a semimetal's gap on the k-mesh. They aren't statistical, and leave out the method's own error."}, "search": ["the learned potential PET-MAD, with D3's dispersion, relaxed 32 placings, and has a work of separation of 1.30 J/m² for this one", "Mg₃Nb₆O₁₁ ends, before relaxing and in one cell of its face, in O, NbO₂ at 0.5 Å, MgNb₂O₂ at 1.0 Å, MgO at 1.5 Å (the cut goes through a plane of O₂, and leaves it partly filled, with O)", "NdTe ends, before relaxing and in one cell of its face, in NdTe, NdTe at 3.2 Å", "the potential has no spin, and was given La in place of Nd"], "other_endings": [], "bonding": "shortest distance across 2.24 Å (Nd–O, the film's atom first); contacts within 1.17 times their covalent radii and 0.7 Å of both atoms' shortest: Nd–O 9.0 per nm² at 2.24–2.57 Å, Te–Mg 1.3 per nm² at 3.02 Å, Te–Nb 1.3 per nm² at 3.04 Å", "structure": {"cell_A": [[6.031, 0.0, 0.0], [0.0, 12.828, 0.0], [0.0, 0.0, 50.4]], "symbols": "O Nb O O O O Mg Nb Nb Mg O Nb Nb Mg O O O O Nb O O Nb O O O O Mg Nb Nb Mg O Nb Nb Mg O O O O Nb O O Nb O O O O Mg Nb Nb Mg O Nb Nb Mg O O O O Nb O O Nb O O O O Mg Nb Nb Mg O Nb Nb Mg O O O O Nb O O Nb O O O O Mg Nb Nb Mg O Nb Nb Mg O O O O Nb O O Nb O O O O Mg Nb Nb Mg O Nb Nb Mg O O O O Nb O O Nb O O O O Mg Nb Nb Mg O Nb Nb Mg O O O O Nb O O Nb O O O O Mg Nb Nb Mg O Nb Nb Mg O O O O Nb O Nd Te Nd Te Nd Te Nd Te Nd Te Nd Te Nd Te Nd Te Nd Te Nd Te Nd Te Nd Te Nd Te Nd Te Nd Te Nd Te", "substrate_atoms": 160, "positions_from_the_learned_potential_A": [[4.23, 0.02, 6.87], [3.43, 1.43, 7.71], [5.87, 7.95, 7.29], [2.78, 7.93, 7.58], [4.62, 2.85, 7.88], [1.88, 2.59, 7.7], [0.03, 6.27, 8.19], [1.24, 9.32, 8.01], [4.45, 9.07, 8.09], [3.07, 4.15, 8.41], [3.0, 10.58, 8.21], [4.8, 11.73, 8.68], [1.49, 11.81, 9.0], [0.26, 2.42, 8.87], [1.62, 5.46, 8.89], [4.42, 5.56, 8.9], [3.1, 0.52, 9.35], [0.12, 0.47, 9.3], [2.97, 6.94, 9.54], [1.4, 8.35, 9.85], [4.49, 8.43, 9.96], [6.01, 9.9, 10.31], [3.02, 3.51, 10.36], [0.04, 3.5, 10.52], [1.43, 11.3, 10.94], [4.6, 11.35, 10.77], [3.03, 1.65, 11.0], [4.41, 4.95, 10.97], [1.64, 4.95, 10.98], [6.0, 12.73, 11.41], [6.02, 6.28, 11.36], [1.61, 7.58, 11.9], [4.39, 7.57, 11.91], [3.08, 10.94, 12.0], [4.62, 1.27, 12.0], [1.4, 1.27, 11.99], [6.01, 9.03, 12.33], [3.02, 9.02, 12.47], [0.0, 2.68, 12.6], [4.52, 4.15, 12.95], [1.51, 4.15, 12.95], [3.02, 5.63, 13.3], [0.0, 12.11, 13.43], [3.02, 12.08, 13.58], [4.43, 7.03, 13.89], [1.6, 7.03, 13.89], [0.0, 10.19, 13.92], [1.4, 0.71, 14.0], [4.63, 0.71, 14.0], [3.02, 8.44, 14.47], [3.02, 2.03, 14.47], [4.63, 3.34, 14.93], [1.4, 3.34, 14.93], [6.03, 6.69, 15.01], [1.6, 9.85, 15.04], [4.43, 9.85, 15.04], [3.02, 4.8, 15.35], [0.0, 4.77, 15.5], [3.02, 11.25, 15.63], [1.51, 12.73, 15.98], [4.52, 12.73, 15.98], [6.03, 1.37, 16.33], [3.02, 7.86, 16.46], [6.03, 7.83, 16.61], [1.41, 2.78, 16.92], [4.62, 2.78, 16.92], [3.02, 5.93, 16.95], [4.41, 9.28, 17.04], [1.62, 9.28, 17.04], [0.0, 4.19, 17.5], [0.0, 10.6, 17.5], [1.62, 11.92, 17.96], [4.41, 11.92, 17.96], [3.02, 2.44, 18.05], [4.62, 5.6, 18.07], [1.41, 5.6, 18.07], [0.0, 0.54, 18.38], [3.02, 0.52, 18.54], [0.0, 7.0, 18.66], [4.52, 8.47, 19.01], [1.51, 8.47, 19.01], [3.02, 9.95, 19.36], [0.0, 3.6, 19.49], [3.02, 3.58, 19.64], [4.43, 11.35, 19.96], [1.6, 11.35, 19.96], [0.0, 1.68, 19.98], [1.4, 5.03, 20.07], [4.63, 5.03, 20.07], [3.02, 12.76, 20.53], [3.02, 6.35, 20.53], [4.63, 7.67, 20.99], [1.4, 7.67, 20.99], [6.03, 11.01, 21.08], [1.6, 1.34, 21.1], [4.43, 1.34, 21.1], [3.02, 9.12, 21.41], [0.0, 9.09, 21.57], [3.02, 2.74, 21.69], [1.51, 4.22, 22.04], [4.52, 4.22, 22.04], [6.03, 5.69, 22.39], [3.02, 12.18, 22.52], [6.03, 12.15, 22.67], [1.41, 7.1, 22.99], [4.62, 7.1, 22.99], [3.02, 10.25, 23.01], [4.41, 0.77, 23.1], [1.62, 0.77, 23.1], [0.0, 8.51, 23.56], [0.0, 2.09, 23.56], [1.62, 3.41, 24.02], [4.41, 3.41, 24.02], [3.02, 6.76, 24.11], [4.62, 9.92, 24.13], [1.41, 9.92, 24.13], [0.0, 4.86, 24.45], [3.02, 4.84, 24.6], [0.0, 11.32, 24.72], [4.52, 12.79, 25.08], [1.51, 12.79, 25.08], [3.02, 1.44, 25.43], [6.02, 7.92, 25.57], [3.01, 7.9, 25.73], [4.41, 2.86, 26.02], [1.63, 2.87, 26.02], [0.02, 6.0, 26.07], [1.38, 9.36, 26.13], [4.62, 9.35, 26.14], [3.02, 4.29, 26.61], [3.01, 10.67, 26.64], [4.66, 11.98, 27.04], [1.38, 11.97, 27.05], [0.01, 2.53, 27.0], [1.6, 5.67, 27.23], [4.46, 5.69, 27.22], [3.01, 0.56, 27.44], [0.02, 0.65, 27.54], [3.03, 7.07, 27.79], [1.47, 8.54, 28.1], [4.46, 8.62, 28.17], [5.97, 10.03, 28.47], [3.03, 3.7, 28.62], [0.0, 3.65, 28.61], [1.33, 11.47, 29.3], [4.69, 11.57, 29.17], [2.97, 1.75, 28.93], [4.44, 5.05, 29.24], [1.67, 5.19, 29.27], [0.03, 0.26, 29.44], [5.96, 6.43, 29.95], [1.43, 7.86, 29.99], [4.13, 7.63, 30.16], [3.08, 10.99, 30.04], [4.55, 1.52, 30.18], [1.49, 1.44, 30.22], [5.72, 9.22, 30.55], [2.73, 9.22, 30.85], [5.91, 2.91, 30.4], [1.44, 4.05, 31.06], [3.16, 11.72, 42.97], [0.15, 11.72, 43.53], [0.15, 11.71, 40.12], [3.17, 11.71, 39.87], [3.18, 11.72, 36.69], [0.16, 11.71, 36.62], [0.28, 10.9, 31.85], [3.28, 11.81, 32.91], [3.16, 5.3, 42.97], [0.15, 5.3, 43.53], [0.15, 5.3, 40.12], [3.17, 5.3, 39.87], [3.18, 5.3, 36.77], [0.16, 5.28, 36.75], [0.0, 5.35, 32.44], [3.08, 5.28, 33.65], [0.14, 2.1, 42.97], [3.16, 2.1, 43.53], [3.17, 2.09, 40.12], [0.15, 2.09, 39.87], [0.12, 2.08, 36.62], [3.14, 2.08, 36.74], [2.92, 2.42, 32.02], [5.99, 2.01, 33.39], [0.14, 8.51, 42.97], [3.16, 8.51, 43.53], [3.17, 8.5, 40.12], [0.15, 8.5, 39.87], [0.18, 8.51, 36.82], [3.2, 8.52, 36.62], [3.22, 8.47, 33.15], [0.21, 8.39, 33.7]], "relaxed_positions_A": [[4.23, 0.02, 6.87], [3.43, 1.43, 7.71], [5.87, 7.95, 7.29], [2.78, 7.93, 7.58], [4.62, 2.85, 7.88], [1.88, 2.59, 7.7], [0.03, 6.27, 8.19], [1.24, 9.32, 8.01], [4.45, 9.07, 8.09], [3.07, 4.15, 8.41], [3.0, 10.58, 8.21], [4.8, 11.73, 8.68], [1.49, 11.81, 9.0], [0.26, 2.42, 8.87], [1.62, 5.46, 8.89], [4.42, 5.56, 8.9], [3.1, 0.52, 9.35], [0.12, 0.47, 9.3], [2.97, 6.94, 9.54], [1.4, 8.35, 9.85], [4.49, 8.43, 9.96], [6.01, 9.9, 10.31], [3.02, 3.51, 10.36], [0.04, 3.5, 10.52], [1.43, 11.3, 10.94], [4.6, 11.35, 10.77], [3.03, 1.65, 11.0], [4.41, 4.95, 10.97], [1.64, 4.95, 10.98], [6.0, 12.73, 11.41], [6.02, 6.28, 11.36], [1.61, 7.58, 11.9], [4.39, 7.57, 11.91], [3.08, 10.94, 12.0], [4.62, 1.27, 12.0], [1.4, 1.27, 11.99], [6.01, 9.03, 12.33], [3.02, 9.02, 12.47], [0.0, 2.68, 12.6], [4.52, 4.15, 12.95], [1.51, 4.15, 12.95], [3.02, 5.63, 13.3], [0.0, 12.11, 13.43], [3.02, 12.08, 13.58], [4.43, 7.03, 13.89], [1.6, 7.03, 13.89], [0.0, 10.19, 13.92], [1.4, 0.71, 14.0], [4.63, 0.71, 14.0], [3.02, 8.44, 14.47], [3.02, 2.03, 14.47], [4.63, 3.34, 14.93], [1.4, 3.34, 14.93], [6.03, 6.69, 15.01], [1.6, 9.85, 15.04], [4.43, 9.85, 15.04], [3.02, 4.8, 15.35], [0.0, 4.77, 15.5], [3.02, 11.25, 15.63], [1.51, 12.73, 15.98], [4.52, 12.73, 15.98], [6.03, 1.37, 16.33], [3.02, 7.86, 16.46], [6.03, 7.83, 16.61], [1.41, 2.78, 16.92], [4.62, 2.78, 16.92], [3.02, 5.93, 16.95], [4.41, 9.28, 17.04], [1.62, 9.28, 17.04], [0.0, 4.19, 17.5], [0.0, 10.6, 17.5], [1.62, 11.92, 17.96], [4.41, 11.92, 17.96], [3.02, 2.44, 18.05], [4.62, 5.6, 18.07], [1.41, 5.6, 18.07], [0.0, 0.54, 18.38], [3.02, 0.52, 18.54], [0.0, 7.0, 18.66], [4.52, 8.47, 19.01], [1.51, 8.47, 19.01], [3.02, 9.95, 19.36], [0.0, 3.6, 19.49], [3.02, 3.58, 19.64], [4.43, 11.35, 19.96], [1.6, 11.35, 19.96], [0.0, 1.68, 19.98], [1.4, 5.03, 20.07], [4.63, 5.03, 20.07], [3.02, 12.76, 20.53], [3.02, 6.35, 20.53], [4.63, 7.67, 20.99], [1.4, 7.67, 20.99], [6.03, 11.01, 21.08], [1.6, 1.34, 21.1], [4.43, 1.34, 21.1], [3.02, 9.12, 21.41], [0.0, 9.09, 21.57], [3.02, 2.74, 21.69], [1.51, 4.22, 22.04], [4.52, 4.22, 22.04], [6.03, 5.69, 22.39], [3.02, 12.18, 22.52], [6.03, 12.15, 22.67], [1.41, 7.1, 22.99], [4.62, 7.1, 22.99], [3.02, 10.25, 23.01], [4.41, 0.77, 23.1], [1.62, 0.77, 23.1], [0.0, 8.51, 23.56], [0.0, 2.09, 23.56], [1.62, 3.41, 24.02], [4.41, 3.41, 24.02], [3.02, 6.76, 24.11], [4.62, 9.92, 24.13], [1.41, 9.92, 24.13], [0.0, 4.86, 24.45], [3.02, 4.84, 24.6], [0.0, 11.32, 24.72], [4.52, 12.79, 25.08], [1.51, 12.79, 25.08], [3.02, 1.44, 25.43], [6.03, 7.91, 25.56], [3.0, 7.89, 25.76], [4.42, 2.85, 26.02], [1.63, 2.86, 26.02], [0.05, 5.99, 26.08], [1.38, 9.35, 26.13], [4.63, 9.35, 26.15], [3.02, 4.29, 26.61], [3.0, 10.68, 26.62], [4.64, 11.98, 27.04], [1.38, 11.97, 27.04], [0.01, 2.52, 27.04], [1.62, 5.64, 27.3], [4.46, 5.68, 27.18], [3.01, 0.56, 27.42], [-0.0, 0.62, 27.6], [3.04, 7.05, 27.83], [1.51, 8.6, 28.14], [4.47, 8.61, 28.19], [5.98, 10.03, 28.46], [3.1, 3.67, 28.55], [0.12, 3.63, 28.67], [1.38, 11.45, 29.14], [4.65, 11.51, 29.16], [2.96, 1.75, 28.89], [4.5, 5.03, 29.2], [1.79, 5.11, 29.37], [0.05, 0.15, 29.52], [6.04, 6.32, 30.17], [1.44, 7.8, 29.99], [4.24, 7.61, 30.18], [3.01, 10.88, 30.04], [4.45, 1.47, 30.22], [1.49, 1.43, 30.15], [5.82, 9.28, 30.54], [2.81, 9.05, 30.82], [5.83, 2.78, 30.45], [1.35, 3.96, 31.09], [2.98, 11.42, 42.71], [-0.04, 11.42, 43.27], [-0.03, 11.42, 39.87], [2.98, 11.41, 39.61], [2.98, 11.5, 36.45], [-0.04, 11.43, 36.41], [-0.08, 10.76, 32.2], [2.95, 11.61, 32.97], [2.98, 5.01, 42.71], [-0.04, 5.01, 43.27], [-0.03, 5.0, 39.87], [2.98, 5.0, 39.61], [3.0, 5.03, 36.58], [-0.02, 5.03, 36.53], [-0.17, 5.15, 32.45], [2.91, 5.05, 33.58], [-0.04, 1.8, 42.71], [2.98, 1.8, 43.27], [2.98, 1.79, 39.87], [-0.03, 1.79, 39.61], [-0.04, 1.81, 36.45], [2.97, 1.83, 36.55], [2.78, 2.25, 31.98], [5.86, 1.7, 33.3], [-0.04, 8.22, 42.71], [2.98, 8.21, 43.27], [2.98, 8.21, 39.87], [-0.03, 8.21, 39.61], [-0.02, 8.24, 36.55], [3.0, 8.28, 36.53], [3.0, 8.24, 33.15], [-0.0, 8.07, 33.49]], "largest_force_eV_per_A": 0.076}, "notes_on_the_results": {"warnings": ["Alone, the slab of Mg₃Nb₆O₁₁ has states deep in its gap, as a face that isn't fully reconstructed does. Its bare levels, the dipole and the work may therefore be far from a real surface's, and so may the line-up where the crystals hardly bond.", "The Fermi level has reached r²SCAN's own conduction band, whose carriers hold it back, so the barriers are less sure. The edges are read just behind the relaxed atoms.", "The joined cell has rearranged, moving an atom of Nd in NdTe by 1.4 Å, and another search could end elsewhere."]}, "run_times": ["structure search with the learned potential PET-MAD and D3 (192 atoms): 543 s on 16 vCPUs (AMD EPYC).", "r²SCAN+rVV10 potentials and edges of a bulk crystal in our DFT code (20 atoms): 6 s on 16 vCPUs (AMD EPYC).", "HSE06 band edges of a bulk crystal in our DFT code (20 atoms): 12 s on 16 vCPUs (AMD EPYC).", "r²SCAN+rVV10 relaxation of a slab in our DFT code, 3 runs (32 to 192 atoms): 89 to 2,201 s each on 16 vCPUs (AMD EPYC).", "r²SCAN+rVV10 single point of a slab in our DFT code (192 atoms): 319 s on 60 vCPUs (Intel Xeon).", "r²SCAN+rVV10 single point of a slab in our DFT code, 2 runs (32 to 160 atoms): 50 to 524 s each on 16 vCPUs (AMD EPYC)."]}